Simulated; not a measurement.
{"film": "CoSi", "about": "The clean faces of a conductor for atomic layer deposition.", "method": "Plane-wave PAW DFT, with no Hubbard U or spin–orbit coupling. rev-vdW-DF2 made the structures, and the other functionals are single points on those. Each energy had a search for lower electronic states, and is extrapolated to no smearing. optB88-vdW is close kin to rev-vdW-DF2, so their agreement shows little, and RPBE has no dispersion, which leaves layered and molecular crystals strained or unbound. Each slab is at least 12 Å thick, with the same ending on both sides and its middle held, and was shaken and relaxed in the face's smallest cell, so no larger reconstruction was searched. optB88-vdW and RPBE have spin on a slab only where rev-vdW-DF2 found a moment. Only up to nine faces with the smallest cells were tried, and none whose two sides can't be alike. Surface energies are at the middle of the range of chemical potentials, whose limits are where the film lies beside its neighbours among the solids that were calculated, by each functional's static energies. The indices are those of a cell with sides of 4.419, 4.419 and 4.419 Å.", "lab_check": "These surface energies and work functions haven't been checked against measurements.", "crystal_in_rev-vdW-DF2": {"space_group": "P2_13 (198)", "cell_of_the_indices": {"a_Å": 4.419, "b_Å": 4.419, "c_Å": 4.419, "alpha": 90.0, "beta": 90.0, "gamma": 90.0}}, "Si-poor_and_rich_neighbours": {"rev-vdW-DF2": ["Co2Si", "CoSi2"], "r²SCAN+rVV10": ["Co2Si", "CoSi2"], "optB88-vdW": ["Co2Si", "CoSi2"], "RPBE": ["Co2Si", "CoSi2"]}, "faces": [{"face": "(100), ending 2", "outer_planes_as_cut_with_their_depths_in_Å": "Co 0.0; Si 0.1; CoSi 0.9; Co 2.2", "cell_in_Å²": 19.5, "surface_energy_in_J/m²": {"rev-vdW-DF2": 2.16, "r²SCAN+rVV10": 2.33, "optB88-vdW": 1.95, "RPBE": 1.71}, "work_function_in_eV": {"rev-vdW-DF2": 4.79, "r²SCAN+rVV10": 4.61, "optB88-vdW": 4.79, "RPBE": 4.45}, "largest_move_in_rev-vdW-DF2_in_Å": 0.16, "magnetic_in": ["r²SCAN+rVV10"]}, {"face": "(110), ending 1", "outer_planes_as_cut_with_their_depths_in_Å": "Si 0.0; CoSi 0.6; Co 1.2; Co 1.5", "cell_in_Å²": 27.6, "surface_energy_in_J/m²": {"rev-vdW-DF2": 2.2, "r²SCAN+rVV10": 2.38, "optB88-vdW": 1.95, "RPBE": 1.77}, "work_function_in_eV": {"rev-vdW-DF2": 5.14, "r²SCAN+rVV10": 5.13, "optB88-vdW": 5.16, "RPBE": 4.88}, "largest_move_in_rev-vdW-DF2_in_Å": 0.18, "magnetic_in": ["r²SCAN+rVV10"]}, {"face": "(201), ending 5", "outer_planes_as_cut_with_their_depths_in_Å": "Si 0.0; Si 0.4; Si 0.6; Co 0.8", "cell_in_Å²": 43.7, "surface_energy_in_J/m²": {"rev-vdW-DF2": 2.2, "r²SCAN+rVV10": 2.42, "optB88-vdW": 1.99, "RPBE": 1.81}, "rev-vdW-DF2_at_the_Si-poor_and_rich_limits": [2.36, 2.05], "work_function_in_eV": {"rev-vdW-DF2": 4.88, "r²SCAN+rVV10": 4.8, "optB88-vdW": 4.9, "RPBE": 4.62}, "largest_move_in_rev-vdW-DF2_in_Å": 0.19, "magnetic_in": ["r²SCAN+rVV10"]}, {"face": "(310), ending 4", "outer_planes_as_cut_with_their_depths_in_Å": "Si 0.0; Co 0.1; Co 0.2; Si 0.3", "cell_in_Å²": 61.8, "surface_energy_in_J/m²": {"rev-vdW-DF2": 2.27, "r²SCAN+rVV10": 2.42, "optB88-vdW": 2.06, "RPBE": 1.82}, "work_function_in_eV": {"rev-vdW-DF2": 4.95, "r²SCAN+rVV10": 4.69, "optB88-vdW": 4.95, "RPBE": 4.62}, "largest_move_in_rev-vdW-DF2_in_Å": 0.23, "magnetic_in": ["r²SCAN+rVV10"]}, {"face": "(310), ending 5", "outer_planes_as_cut_with_their_depths_in_Å": "Co 0.0; Si 0.1; Si 0.3; Co 0.5", "cell_in_Å²": 61.8, "surface_energy_in_J/m²": {"rev-vdW-DF2": 2.27, "r²SCAN+rVV10": 2.43, "optB88-vdW": 2.05, "RPBE": 1.81}, "work_function_in_eV": {"rev-vdW-DF2": 4.95, "r²SCAN+rVV10": 4.74, "optB88-vdW": 4.95, "RPBE": 4.63}, "largest_move_in_rev-vdW-DF2_in_Å": 0.22, "magnetic_in": ["r²SCAN+rVV10"]}, {"face": "(210), ending 2", "outer_planes_as_cut_with_their_depths_in_Å": "CoSi 0.0; Co 0.2; Si 0.3; CoSi 0.4", "cell_in_Å²": 43.7, "surface_energy_in_J/m²": {"rev-vdW-DF2": 2.28, "r²SCAN+rVV10": 2.41, "optB88-vdW": 2.06, "RPBE": 1.82}, "work_function_in_eV": {"rev-vdW-DF2": 5.04, "r²SCAN+rVV10": 4.78, "optB88-vdW": 5.04, "RPBE": 4.71}, "largest_move_in_rev-vdW-DF2_in_Å": 0.23, "magnetic_in": ["r²SCAN+rVV10"]}, {"face": "(301), ending 3", "outer_planes_as_cut_with_their_depths_in_Å": "Si 0.0; Si 0.1; Si2 0.3; Co 0.6", "cell_in_Å²": 61.8, "surface_energy_in_J/m²": {"rev-vdW-DF2": 2.29, "r²SCAN+rVV10": 2.5, "optB88-vdW": 2.08, "RPBE": 1.9}, "rev-vdW-DF2_at_the_Si-poor_and_rich_limits": [2.51, 2.07], "work_function_in_eV": {"rev-vdW-DF2": 4.87, "r²SCAN+rVV10": 4.81, "optB88-vdW": 4.89, "RPBE": 4.61}, "largest_move_in_rev-vdW-DF2_in_Å": 0.49, "magnetic_in": ["r²SCAN+rVV10"]}, {"face": "(310), ending 1", "outer_planes_as_cut_with_their_depths_in_Å": "Si 0.0; Si 0.2; Co 0.3; Si 0.6", "cell_in_Å²": 61.8, "surface_energy_in_J/m²": {"rev-vdW-DF2": 2.33, "r²SCAN+rVV10": 2.55, "optB88-vdW": 2.11, "RPBE": 1.91}, "rev-vdW-DF2_at_the_Si-poor_and_rich_limits": [2.44, 2.22], "work_function_in_eV": {"rev-vdW-DF2": 4.96, "r²SCAN+rVV10": 4.84, "optB88-vdW": 4.97, "RPBE": 4.67}, "largest_move_in_rev-vdW-DF2_in_Å": 0.22, "magnetic_in": ["r²SCAN+rVV10"]}, {"face": "(110), ending 6", "outer_planes_as_cut_with_their_depths_in_Å": "Si 0.0; Si 0.4; CoSi 1.0; Co 1.6", "cell_in_Å²": 27.6, "surface_energy_in_J/m²": {"rev-vdW-DF2": 2.37, "r²SCAN+rVV10": 2.65, "optB88-vdW": 2.15, "RPBE": 1.97}, "rev-vdW-DF2_at_the_Si-poor_and_rich_limits": [2.61, 2.12], "work_function_in_eV": {"rev-vdW-DF2": 4.94, "r²SCAN+rVV10": 4.88, "optB88-vdW": 4.95, "RPBE": 4.7}, "largest_move_in_rev-vdW-DF2_in_Å": 0.43, "magnetic_in": ["r²SCAN+rVV10"]}, {"face": "(201), ending 4", "outer_planes_as_cut_with_their_depths_in_Å": "Si 0.0; Si 0.3; Si 0.6; Si 0.9", "cell_in_Å²": 43.7, "surface_energy_in_J/m²": {"rev-vdW-DF2": 2.38, "r²SCAN+rVV10": 2.66, "optB88-vdW": 2.18, "RPBE": 2.0}, "rev-vdW-DF2_at_the_Si-poor_and_rich_limits": [2.69, 2.07], "work_function_in_eV": {"rev-vdW-DF2": 4.83, "r²SCAN+rVV10": 4.8, "optB88-vdW": 4.85, "RPBE": 4.59}, "largest_move_in_rev-vdW-DF2_in_Å": 0.47, "magnetic_in": ["r²SCAN+rVV10"]}, {"face": "(110), ending 5", "outer_planes_as_cut_with_their_depths_in_Å": "CoSi 0.0; Si 0.6; Si 1.0; CoSi 1.6", "cell_in_Å²": 27.6, "surface_energy_in_J/m²": {"rev-vdW-DF2": 2.5, "r²SCAN+rVV10": 2.73, "optB88-vdW": 2.3, "RPBE": 2.1}, "rev-vdW-DF2_at_the_Si-poor_and_rich_limits": [2.74, 2.25], "work_function_in_eV": {"rev-vdW-DF2": 5.0, "r²SCAN+rVV10": 4.85, "optB88-vdW": 5.01, "RPBE": 4.69}, "largest_move_in_rev-vdW-DF2_in_Å": 0.21, "magnetic_in": ["r²SCAN+rVV10"]}, {"face": "(301), ending 2", "outer_planes_as_cut_with_their_depths_in_Å": "Co 0.0; Si 0.3; Si 0.4; Si2 0.6", "cell_in_Å²": 61.8, "surface_energy_in_J/m²": {"rev-vdW-DF2": 2.52, "r²SCAN+rVV10": 2.7, "optB88-vdW": 2.3, "RPBE": 2.09}, "rev-vdW-DF2_at_the_Si-poor_and_rich_limits": [2.63, 2.41], "work_function_in_eV": {"rev-vdW-DF2": 4.78, "r²SCAN+rVV10": 4.69, "optB88-vdW": 4.8, "RPBE": 4.48}, "largest_move_in_rev-vdW-DF2_in_Å": 0.22, "largest_moment_in_rev-vdW-DF2_in_μB": 0.86, "magnetic_in": ["rev-vdW-DF2", "r²SCAN+rVV10", "optB88-vdW", "RPBE"]}, {"face": "(201), ending 3", "outer_planes_as_cut_with_their_depths_in_Å": "Co 0.0; Si 0.2; Si 0.4; Si 0.8", "cell_in_Å²": 43.7, "surface_energy_in_J/m²": {"rev-vdW-DF2": 2.54, "r²SCAN+rVV10": 2.73, "optB88-vdW": 2.32, "RPBE": 2.12}, "rev-vdW-DF2_at_the_Si-poor_and_rich_limits": [2.69, 2.38], "work_function_in_eV": {"rev-vdW-DF2": 4.74, "r²SCAN+rVV10": 4.59, "optB88-vdW": 4.76, "RPBE": 4.42}, "largest_move_in_rev-vdW-DF2_in_Å": 0.46, "largest_moment_in_rev-vdW-DF2_in_μB": 0.47, "magnetic_in": ["rev-vdW-DF2", "r²SCAN+rVV10", "optB88-vdW", "RPBE"]}, {"face": "(301), ending 4", "outer_planes_as_cut_with_their_depths_in_Å": "Si 0.0; Si 0.1; Co 0.4; Co 0.6", "cell_in_Å²": 61.8, "surface_energy_in_J/m²": {"rev-vdW-DF2": 2.61, "r²SCAN+rVV10": 2.7, "optB88-vdW": 2.38, "RPBE": 2.14}, "work_function_in_eV": {"rev-vdW-DF2": 4.76, "r²SCAN+rVV10": 4.62, "optB88-vdW": 4.77, "RPBE": 4.42}, "largest_move_in_rev-vdW-DF2_in_Å": 0.54, "largest_moment_in_rev-vdW-DF2_in_μB": 1.04, "magnetic_in": ["rev-vdW-DF2", "r²SCAN+rVV10", "optB88-vdW", "RPBE"]}, {"face": "(310), ending 2", "outer_planes_as_cut_with_their_depths_in_Å": "Si 0.0; Co 0.1; Si 0.4; Co 0.6", "cell_in_Å²": 61.8, "surface_energy_in_J/m²": {"rev-vdW-DF2": 2.61, "r²SCAN+rVV10": 2.82, "optB88-vdW": 2.38, "RPBE": 2.16}, "work_function_in_eV": {"rev-vdW-DF2": 4.8, "r²SCAN+rVV10": 4.61, "optB88-vdW": 4.81, "RPBE": 4.46}, "largest_move_in_rev-vdW-DF2_in_Å": 0.22, "largest_moment_in_rev-vdW-DF2_in_μB": 0.31, "magnetic_in": ["rev-vdW-DF2", "r²SCAN+rVV10", "optB88-vdW", "RPBE"]}, {"face": "(310), ending 3", "outer_planes_as_cut_with_their_depths_in_Å": "Co 0.0; Si 0.3; Co 0.4; Co 0.5", "cell_in_Å²": 61.8, "surface_energy_in_J/m²": {"rev-vdW-DF2": 2.71, "r²SCAN+rVV10": 2.8, "optB88-vdW": 2.47, "RPBE": 2.22}, "rev-vdW-DF2_at_the_Si-poor_and_rich_limits": [2.6, 2.82], "work_function_in_eV": {"rev-vdW-DF2": 4.68, "r²SCAN+rVV10": 4.38, "optB88-vdW": 4.69, "RPBE": 4.3}, "largest_move_in_rev-vdW-DF2_in_Å": 0.29, "largest_moment_in_rev-vdW-DF2_in_μB": 1.25, "magnetic_in": ["rev-vdW-DF2", "r²SCAN+rVV10", "optB88-vdW", "RPBE"]}, {"face": "(110), ending 4", "outer_planes_as_cut_with_their_depths_in_Å": "Co 0.0; CoSi 0.7; Si 1.2; Si 1.6", "cell_in_Å²": 27.6, "surface_energy_in_J/m²": {"rev-vdW-DF2": 2.76, "r²SCAN+rVV10": 2.86, "optB88-vdW": 2.53, "RPBE": 2.27}, "work_function_in_eV": {"rev-vdW-DF2": 4.75, "r²SCAN+rVV10": 4.47, "optB88-vdW": 4.75, "RPBE": 4.34}, "largest_move_in_rev-vdW-DF2_in_Å": 0.24, "largest_moment_in_rev-vdW-DF2_in_μB": 0.25, "magnetic_in": ["rev-vdW-DF2", "r²SCAN+rVV10", "optB88-vdW", "RPBE"]}, {"face": "(100), ending 1", "outer_planes_as_cut_with_their_depths_in_Å": "Si 0.0; Co 0.1; Co 1.3; Si 1.4", "cell_in_Å²": 19.5, "surface_energy_in_J/m²": {"rev-vdW-DF2": 2.77, "r²SCAN+rVV10": 2.86, "optB88-vdW": 2.52, "RPBE": 2.31}, "work_function_in_eV": {"rev-vdW-DF2": 4.87, "r²SCAN+rVV10": 4.84, "optB88-vdW": 4.88, "RPBE": 4.54}, "largest_move_in_rev-vdW-DF2_in_Å": 0.21, "magnetic_in": ["r²SCAN+rVV10"]}, {"face": "(201), ending 2", "outer_planes_as_cut_with_their_depths_in_Å": "Co 0.0; Co 0.2; Si 0.3; Si 0.6", "cell_in_Å²": 43.7, "surface_energy_in_J/m²": {"rev-vdW-DF2": 2.8, "r²SCAN+rVV10": 2.87, "optB88-vdW": 2.56, "RPBE": 2.32}, "work_function_in_eV": {"rev-vdW-DF2": 4.63, "r²SCAN+rVV10": 4.46, "optB88-vdW": 4.64, "RPBE": 4.26}, "largest_move_in_rev-vdW-DF2_in_Å": 0.49, "largest_moment_in_rev-vdW-DF2_in_μB": 1.07, "magnetic_in": ["rev-vdW-DF2", "r²SCAN+rVV10", "optB88-vdW", "RPBE"]}, {"face": "(201), ending 6", "outer_planes_as_cut_with_their_depths_in_Å": "Si 0.0; Si 0.3; Co 0.4; Co 0.6", "cell_in_Å²": 43.7, "surface_energy_in_J/m²": {"rev-vdW-DF2": 2.8, "r²SCAN+rVV10": 2.88, "optB88-vdW": 2.56, "RPBE": 2.35}, "work_function_in_eV": {"rev-vdW-DF2": 4.84, "r²SCAN+rVV10": 4.74, "optB88-vdW": 4.85, "RPBE": 4.51}, "largest_move_in_rev-vdW-DF2_in_Å": 0.26, "largest_moment_in_rev-vdW-DF2_in_μB": 0.9, "magnetic_in": ["rev-vdW-DF2", "r²SCAN+rVV10", "optB88-vdW", "RPBE"]}, {"face": "(110), ending 2", "outer_planes_as_cut_with_their_depths_in_Å": "CoSi 0.0; Co 0.7; Co 0.9; CoSi 1.6", "cell_in_Å²": 27.6, "surface_energy_in_J/m²": {"rev-vdW-DF2": 2.85, "r²SCAN+rVV10": 2.79, "optB88-vdW": 2.58, "RPBE": 2.3}, "rev-vdW-DF2_at_the_Si-poor_and_rich_limits": [2.61, 3.1], "work_function_in_eV": {"rev-vdW-DF2": 4.8, "r²SCAN+rVV10": 4.57, "optB88-vdW": 4.81, "RPBE": 4.42}, "largest_move_in_rev-vdW-DF2_in_Å": 0.23, "largest_moment_in_rev-vdW-DF2_in_μB": 1.2, "magnetic_in": ["rev-vdW-DF2", "r²SCAN+rVV10", "optB88-vdW", "RPBE"]}, {"face": "(301), ending 1", "outer_planes_as_cut_with_their_depths_in_Å": "Co 0.0; Co 0.1; Co 0.3; Si 0.6", "cell_in_Å²": 61.8, "surface_energy_in_J/m²": {"rev-vdW-DF2": 2.89, "r²SCAN+rVV10": 2.94, "optB88-vdW": 2.63, "RPBE": 2.38}, "rev-vdW-DF2_at_the_Si-poor_and_rich_limits": [2.78, 3.0], "work_function_in_eV": {"rev-vdW-DF2": 4.63, "r²SCAN+rVV10": 4.47, "optB88-vdW": 4.64, "RPBE": 4.25}, "largest_move_in_rev-vdW-DF2_in_Å": 0.24, "largest_moment_in_rev-vdW-DF2_in_μB": 0.95, "magnetic_in": ["rev-vdW-DF2", "r²SCAN+rVV10", "optB88-vdW", "RPBE"]}, {"face": "(210), ending 1", "outer_planes_as_cut_with_their_depths_in_Å": "CoSi 0.0; CoSi 1.4; CoSi 1.6; Si 1.7", "cell_in_Å²": 43.7, "surface_energy_in_J/m²": {"rev-vdW-DF2": 2.91, "r²SCAN+rVV10": 3.0, "optB88-vdW": 2.66, "RPBE": 2.42}, "work_function_in_eV": {"rev-vdW-DF2": 4.62, "r²SCAN+rVV10": 4.47, "optB88-vdW": 4.64, "RPBE": 4.28}, "largest_move_in_rev-vdW-DF2_in_Å": 0.41, "largest_moment_in_rev-vdW-DF2_in_μB": 1.54, "magnetic_in": ["rev-vdW-DF2", "r²SCAN+rVV10", "optB88-vdW", "RPBE"]}, {"face": "(201), ending 7", "outer_planes_as_cut_with_their_depths_in_Å": "Si 0.0; Co 0.2; Co 0.3; Co 0.8", "cell_in_Å²": 43.7, "surface_energy_in_J/m²": {"rev-vdW-DF2": 2.93, "r²SCAN+rVV10": 2.99, "optB88-vdW": 2.67, "RPBE": 2.43}, "rev-vdW-DF2_at_the_Si-poor_and_rich_limits": [2.78, 3.09], "work_function_in_eV": {"rev-vdW-DF2": 4.9, "r²SCAN+rVV10": 4.81, "optB88-vdW": 4.91, "RPBE": 4.53}, "largest_move_in_rev-vdW-DF2_in_Å": 0.21, "largest_moment_in_rev-vdW-DF2_in_μB": 0.96, "magnetic_in": ["rev-vdW-DF2", "r²SCAN+rVV10", "optB88-vdW", "RPBE"]}, {"face": "(201), ending 1", "outer_planes_as_cut_with_their_depths_in_Å": "Co 0.0; Co 0.4; Co 0.6; Si 0.8", "cell_in_Å²": 43.7, "surface_energy_in_J/m²": {"rev-vdW-DF2": 2.95, "r²SCAN+rVV10": 2.95, "optB88-vdW": 2.69, "RPBE": 2.41}, "rev-vdW-DF2_at_the_Si-poor_and_rich_limits": [2.8, 3.11], "work_function_in_eV": {"rev-vdW-DF2": 4.61, "r²SCAN+rVV10": 4.38, "optB88-vdW": 4.61, "RPBE": 4.18}, "largest_move_in_rev-vdW-DF2_in_Å": 0.23, "largest_moment_in_rev-vdW-DF2_in_μB": 1.06, "magnetic_in": ["rev-vdW-DF2", "r²SCAN+rVV10", "optB88-vdW", "RPBE"]}, {"face": "(210), ending 3", "outer_planes_as_cut_with_their_depths_in_Å": "Co 0.0; Si 0.1; Si 0.2; Co 0.3", "cell_in_Å²": 43.7, "surface_energy_in_J/m²": {"rev-vdW-DF2": 2.96, "r²SCAN+rVV10": 3.12, "optB88-vdW": 2.7, "RPBE": 2.47}, "work_function_in_eV": {"rev-vdW-DF2": 4.79, "r²SCAN+rVV10": 4.68, "optB88-vdW": 4.8, "RPBE": 4.45}, "largest_move_in_rev-vdW-DF2_in_Å": 0.28, "largest_moment_in_rev-vdW-DF2_in_μB": 0.89, "magnetic_in": ["rev-vdW-DF2", "r²SCAN+rVV10", "optB88-vdW", "RPBE"]}, {"face": "(301), ending 5", "outer_planes_as_cut_with_their_depths_in_Å": "Co 0.0; Co 0.2; Co 0.3; Co 0.5", "cell_in_Å²": 61.8, "surface_energy_in_J/m²": {"rev-vdW-DF2": 2.99, "r²SCAN+rVV10": 2.96, "optB88-vdW": 2.72, "RPBE": 2.44}, "rev-vdW-DF2_at_the_Si-poor_and_rich_limits": [2.77, 3.21], "work_function_in_eV": {"rev-vdW-DF2": 4.65, "r²SCAN+rVV10": 4.43, "optB88-vdW": 4.65, "RPBE": 4.22}, "largest_move_in_rev-vdW-DF2_in_Å": 0.25, "largest_moment_in_rev-vdW-DF2_in_μB": 1.07, "magnetic_in": ["rev-vdW-DF2", "r²SCAN+rVV10", "optB88-vdW", "RPBE"]}, {"face": "(110), ending 3", "outer_planes_as_cut_with_their_depths_in_Å": "Co 0.0; Co 0.2; CoSi 0.9; Si 1.5", "cell_in_Å²": 27.6, "surface_energy_in_J/m²": {"rev-vdW-DF2": 3.29, "r²SCAN+rVV10": 3.28, "optB88-vdW": 3.02, "RPBE": 2.76}, "rev-vdW-DF2_at_the_Si-poor_and_rich_limits": [3.05, 3.54], "work_function_in_eV": {"rev-vdW-DF2": 4.73, "r²SCAN+rVV10": 4.43, "optB88-vdW": 4.74, "RPBE": 4.28}, "largest_move_in_rev-vdW-DF2_in_Å": 0.26, "largest_moment_in_rev-vdW-DF2_in_μB": 0.69, "magnetic_in": ["rev-vdW-DF2", "r²SCAN+rVV10", "optB88-vdW", "RPBE"]}, {"face": "(201), ending 8", "outer_planes_as_cut_with_their_depths_in_Å": "Co 0.0; Co 0.2; Co 0.6; Co 0.7", "cell_in_Å²": 43.7, "surface_energy_in_J/m²": {"rev-vdW-DF2": 3.3, "r²SCAN+rVV10": 3.21, "optB88-vdW": 3.01, "RPBE": 2.73}, "rev-vdW-DF2_at_the_Si-poor_and_rich_limits": [2.98, 3.61], "work_function_in_eV": {"rev-vdW-DF2": 4.63, "r²SCAN+rVV10": 4.48, "optB88-vdW": 4.63, "RPBE": 4.18}, "largest_move_in_rev-vdW-DF2_in_Å": 0.24, "largest_moment_in_rev-vdW-DF2_in_μB": 1.09, "magnetic_in": ["rev-vdW-DF2", "r²SCAN+rVV10", "optB88-vdW", "RPBE"]}], "lowest": {"rev-vdW-DF2": "(100), ending 2", "r²SCAN+rVV10": "(100), ending 2", "optB88-vdW": "(100), ending 2", "RPBE": "(100), ending 2"}, "lowest_slab_in_rev-vdW-DF2": {"cell": {"a_Å": 4.419, "b_Å": 4.419, "c_Å": 28.0, "alpha": 90.0, "beta": 90.0, "gamma": 90.0}, "fractional_positions": "Co 0.8466 0.3614 0.2195; Si 0.6677 0.8635 0.2173; Si 0.3451 0.3495 0.2398; Co 0.1565 0.8586 0.2480; Co 0.6437 0.6503 0.2943; Si 0.8433 0.1589 0.2948; Si 0.1575 0.6559 0.3237; Co 0.3578 0.1451 0.3263; Co 0.8557 0.3549 0.3722; Si 0.6579 0.8430 0.3741; Si 0.3430 0.3432 0.4031; Co 0.1446 0.8556 0.4053; Co 0.6449 0.6449 0.4510; Si 0.8427 0.1572 0.4530; Si 0.1572 0.6573 0.4823; Co 0.3551 0.1449 0.4842; Co 0.8554 0.3555 0.5299; Si 0.6570 0.8431 0.5321; Si 0.3421 0.3429 0.5611; Co 0.1443 0.8548 0.5630; Co 0.6423 0.6450 0.6089; Si 0.8425 0.1557 0.6115; Si 0.1567 0.6587 0.6404; Co 0.3562 0.1501 0.6409; Co 0.8435 0.3584 0.6872; Si 0.6549 0.8492 0.6954; Si 0.3323 0.3633 0.7179; Co 0.1534 0.8610 0.7157"}, "run_times": ["rev-vdW-DF2 relaxation of a slab, 43 runs (24 to 76 atoms): 32 to 238 s each on 16 vCPUs (AMD EPYC).", "rev-vdW-DF2 single point, with a search for lower electronic states, 43 runs (24 to 76 atoms): 75 to 1,210 s each on 16 vCPUs (AMD EPYC).", "r²SCAN+rVV10 single point, with a search for lower electronic states, 29 runs (24 to 76 atoms): 278 to 3,159 s each on 16 vCPUs (AMD EPYC, Intel Xeon).", "optB88-vdW single point, with a search for lower electronic states, 29 runs (24 to 76 atoms): 18 to 254 s each on 16 vCPUs (AMD EPYC).", "RPBE single point, with a search for lower electronic states, 29 runs (24 to 76 atoms): 18 to 688 s each on 16 vCPUs (AMD EPYC)."]}